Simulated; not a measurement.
{"formula": "Sr6TiO8", "space_group": "Fm-3m", "property": "phonon spectrum", "method": {"name": "harmonic phonons by finite displacements in r²SCAN", "program": "The DFT code for the forces and phonopy 4.13 for the interpolation, with our own scripts for the force constants and sums", "known_error": "In our tests of r²SCAN on insulators without moments, the highest optical frequency at Γ, without any longitudinal shift, was typically 1.3% from the measured one (91 crystals) and the entropy at 298 K 1.2% (62), with nine in ten within about 6 and 4%, but one soft polar mode was 30% too low."}, "notes": ["The force constants are from frozen waves at 6 distinct wavevectors, on a superlattice that is at least 20 Å across.", "The LO–TO splitting is from Born charges and ε∞ found by perturbation theory with r²SCAN.", "The sums over the modes are given whether or not the crystal survives to each temperature, and leave out anharmonicity and thermal expansion.", "An instability between the calculated wavevectors could be missed, as could a weak one to a uniform strain.", "The Debye temperature is that of a Debye spectrum with the same mean frequency, and can lie far from the usual one, which rests on the sound waves.", "The dispersion's lines are in the reciprocal axes of the conventional cell, and run from Γ up to the wave that doubles the primitive cell. A point with * is interpolated, which is least sure for the lowest branches, and can make a real mode imaginary. At ζ = 0 the longitudinal modes have their shift for that direction.", "The remaining notes are on the crystal's structure and ground state.", "In a wide-gap oxide of Ti, V, Nb, Ta, Mo or W, the gap in r²SCAN is typically 0 to 15% below the measured edge of absorption, by our tests."], "values": {"has_imaginary_modes": false, "highest_frequency_cm-1": 550, "optical_frequencies_at_gamma_cm-1": [73, 73, 73, 119, 119, 119, 123, 123, 123, 136, 136, 172, 172, 172, 210, 210, 210, 256, 294, 294, 294, 297, 297, 297, 297, 297, 297, 305, 305, 305, 328, 328, 352, 352, 352, 419, 419, 419, 479, 479, 479, 549], "frequencies_at_zone_boundary_cm-1": {"L": [73, 73, 76, 95, 95, 116, 116, 116, 121, 148, 148, 157, 157, 162, 162, 177, 202, 203, 203, 219, 219, 275, 275, 277, 277, 277, 312, 313, 313, 316, 320, 320, 340, 340, 357, 371, 371, 399, 438, 438, 439, 439, 482, 535, 549], "X": [75, 75, 78, 102, 102, 111, 111, 130, 130, 136, 137, 150, 152, 176, 176, 178, 201, 216, 216, 222, 223, 262, 262, 286, 286, 290, 308, 308, 312, 314, 317, 317, 342, 350, 354, 386, 386, 389, 389, 442, 462, 472, 472, 498, 549]}, "dispersion_cm-1": {"(ζ, 0, 0)": {"ζ = 0": [0, 0, 0, 73, 73, 73, 119, 119, 119, 123, 123, 135, 136, 136, 172, 172, 179, 210, 210, 256, 259, 294, 294, 294, 297, 297, 297, 297, 297, 297, 305, 305, 328, 328, 352, 352, 352, 402, 419, 419, 479, 479, 479, 540, 549], "ζ = 1/2": [53, 53, 76, 84, 84, 99, 118, 118, 128, 129, 129, 136, 145, 157, 173, 173, 188, 213, 213, 239, 252, 273, 273, 292, 296, 296, 305, 305, 308, 309, 309, 323, 336, 336, 339, 359, 359, 412, 412, 416, 470, 476, 476, 523, 549], "ζ = 1": [75, 75, 78, 102, 102, 111, 111, 130, 130, 136, 137, 150, 152, 176, 176, 178, 201, 216, 216, 222, 223, 262, 262, 286, 286, 290, 308, 308, 312, 314, 317, 317, 342, 350, 354, 386, 386, 389, 389, 442, 462, 472, 472, 498, 549]}, "(ζ, ζ, 0)": {"ζ = 0": [0, 0, 0, 73, 73, 73, 119, 119, 119, 123, 123, 135, 136, 136, 172, 172, 179, 210, 210, 256, 259, 294, 294, 294, 297, 297, 297, 297, 297, 297, 305, 305, 328, 328, 352, 352, 352, 402, 419, 419, 479, 479, 479, 540, 549], "ζ = 1/2": [72, 77, 83, 83, 94, 113, 116, 120, 126, 138, 141, 145, 155, 165, 169, 170, 203, 205, 215, 228, 232, 273, 275, 276, 279, 295, 298, 308, 312, 316, 321, 326, 331, 338, 350, 367, 384, 405, 408, 438, 440, 460, 491, 522, 549], "ζ = 1": [75, 75, 78, 102, 102, 111, 111, 130, 130, 136, 137, 150, 152, 176, 176, 178, 201, 216, 216, 222, 223, 262, 262, 286, 286, 290, 308, 308, 312, 314, 317, 317, 342, 350, 354, 386, 386, 389, 389, 442, 462, 472, 472, 498, 549]}, "(ζ, ζ, ζ)": {"ζ = 0": [0, 0, 0, 73, 73, 73, 119, 119, 119, 123, 123, 135, 136, 136, 172, 172, 179, 210, 210, 256, 259, 294, 294, 294, 297, 297, 297, 297, 297, 297, 305, 305, 328, 328, 352, 352, 352, 402, 419, 419, 479, 479, 479, 540, 549], "ζ = 1/4*": [50, 50, 74, 83, 83, 83, 117, 121, 121, 134, 134, 141, 141, 147, 173, 173, 189, 211, 211, 239, 248, 282, 282, 283, 293, 293, 305, 305, 305, 308, 315, 315, 336, 336, 352, 352, 354, 401, 422, 422, 467, 467, 478, 539, 550], "ζ = 1/2": [73, 73, 76, 95, 95, 116, 116, 116, 121, 148, 148, 157, 157, 162, 162, 177, 202, 203, 203, 219, 219, 275, 275, 277, 277, 277, 312, 313, 313, 316, 320, 320, 340, 340, 357, 371, 371, 399, 438, 438, 439, 439, 482, 535, 549]}}, "density_of_states": {"bin_width_cm-1": 40, "percent_of_modes": [0, 6, 11, 13, 7, 9, 7, 16, 9, 5, 6, 4, 3, 3]}, "mean_frequency_cm-1": 262, "mean_frequency_by_element_cm-1": {"Sr": 146, "Ti": 276, "O": 348}, "debye_temperature_of_the_mean_frequency_K": 503, "widest_gap_cm-1": 9, "branch_groups": [{"branches": 44, "range_cm-1": [0, 540], "kinetic_energy_percent": {"O": 52, "Sr": 41}}, {"branches": 1, "range_cm-1": [549, 550], "kinetic_energy_percent": {"O": 98}}], "zero_point_energy_meV_per_atom": 48.8, "vibrational_free_energy_meV_per_atom": {"50 K": 49, "100 K": 46, "200 K": 34, "298 K": 13, "600 K": -91, "1000 K": -287}, "vibrational_entropy_J_per_K_mol_atoms": {"50 K": 1.7, "100 K": 6.5, "200 K": 16.6, "298 K": 24.6, "600 K": 40.6, "1000 K": 53.0}, "isochoric_heat_capacity_J_per_K_mol_atoms": {"50 K": 4.0, "100 K": 10.5, "200 K": 18.3, "298 K": 21.4, "600 K": 24.0, "1000 K": 24.6}, "isochoric_specific_heat_at_298_K_J_per_g_K": 0.458, "mean_on_site_force_constant_N_per_m": {"Sr": 131, "Ti": 256, "O": 122}, "rms_displacement_along_one_axis_at_298_K_Å": {"Sr": 0.081, "Ti": 0.069, "O": 0.082}, "rms_displacement_along_one_axis_at_0_K_Å": {"Sr": 0.04, "Ti": 0.04, "O": 0.058}}, "structure": {"cell": {"a": 10.024}, "sites": [["Sr", "24d", 0, 0.25, 0.25], ["Ti", "4a", 0, 0, 0], ["O", "8c", 0.25, 0.25, 0.25], ["O", "24e", 0.203, 0, 0]], "relaxed_in": "r²SCAN", "starting_structure": "a guess, made by putting other elements into a structure that a learned potential had relaxed, and scaling its cell"}, "ground_state": {"method": "r²SCAN", "program": "dft", "energy_above_hull_meV_per_atom": 74, "magnetic_order": "none"}, "notes_on_the_results": {"notes": ["The optical frequencies at Γ are without the shift of the longitudinal modes, which takes none above the highest.", "The zone's boundary is listed only where a wave doubles the cell. The softest mode there has 88% of its kinetic energy on Sr, and moves the atoms mostly across the wavevector. Sr moves furthest."]}, "run_times": {"this_property": ["r²SCAN single point, 7 runs (15 atoms, 4×4×4 k-mesh): 8 to 22 s each on 4 vCPUs (AMD EPYC), summing to 2.0 min.", "r²SCAN single point, 27 runs: from 13 s (30 atoms, 32 k-points) to 42 s (60 atoms, 16 k-points) on 16 vCPUs (AMD EPYC), summing to 13 min.", "r²SCAN DFPT permittivity and Born charges with their ground state (15 atoms, 4×4×4 k-mesh, further k-points of its own for the field's response): 9 s on 16 vCPUs (AMD EPYC).", "phonopy, phonon spectrum and thermal properties from given force constants (15 atoms): 4 s on 4 vCPUs (Intel Xeon).", "phonopy, phonon density of states from given force constants (15 atoms): 2 s on 4 vCPUs (Intel Xeon).", "phonopy, phonon dispersion from given force constants (15 atoms): 2 s on 4 vCPUs (Intel Xeon).", "Together these used 3.6 vCPU-hours."]}}